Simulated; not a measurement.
{"formula": "RaUS3", "space_group": "Pnma", "property": "magnetic ordering temperature, exchange couplings and magnons", "method": {"name": "r²SCAN+rVV10 fit to collinear orders' energies, with a classical Monte Carlo", "program": "The DFT code and UppASD 6.0.2", "known_error": "Our tests had too few crystals with such spins to give its error."}, "notes": ["The couplings are from the energies of collinear orders, with the relaxed crystal held. 19 runs were made, in cells of up to 40 atoms. The k-meshes have 16 to 36 points.", "The Curie–Weiss temperature is much rougher than an ordering temperature, and can have the wrong sign where couplings compete.", "With the same couplings, quantum spins S would have mean-field and Curie–Weiss temperatures (S + 1)/S times as large as these classical ones.", "The remaining notes are on the crystal's structure and ground state.", "Nearly all the compounds of Ra from which the hull is built are copies of like elements' compounds, so a missing competing phase is likelier than usual.", "A partly filled 5f shell has several states in r²SCAN, and a calculation can end in one that is up to 0.1 eV per atom above the lowest, with another gap and another ranking of the magnetic orders.", "The ground state's moments on uranium are the spins alone, without the orbital moments that spin–orbit coupling brings. The real moments on uranium, and their order, may be quite different, or they may vanish.", "r²SCAN puts the filled 5f levels of uranium too high and the empty ones too low, so the real gap may be much wider than r²SCAN's.", "The ground state's two gaps alone don't show whether spin–orbit coupling has inverted the bands.", "With spin–orbit coupling a gap in r²SCAN+rVV10 is usually too narrow, unless the bands are inverted, so it needn't be nearer the real one than the gap without.", "r²SCAN+rVV10 can choose the wrong magnetic order, or give one to a crystal that really has none."], "caution": "Some of these results are doubtful; see the notes after them.", "structure": {"cell": {"a": 7.517, "b": 10.49, "c": 7.338}, "sites": [["Ra", "4c", 0.0482, 0.25, 0.4885], ["U", "4a", 0, 0, 0], ["S", "4c", 0.4881, 0.25, 0.5723], ["S", "8d", 0.2059, 0.5374, 0.7106]], "relaxed_in": "r²SCAN+rVV10", "starting_structure": "a guess, made by putting other elements into another crystal's structure, with its cell estimated from like compounds, by learned potentials and a fit to DFT's volumes"}, "values": {"curie_temperature_K": null}, "ground_state": {"method": "r²SCAN+rVV10", "program": "dft", "energy_above_hull_meV_per_atom": 0, "magnetic_order": "ferromagnetic"}, "notes_on_the_results": {"notes": ["The fit is too poor for any of the figures below to be given as a value. Such a misfit comes from couplings of more than two spins, from orbitals that are filled differently in different orders, or from longer couplings than could be fitted.", "They are fitted to E = −Σ J e·e over pairs of unit vectors, so a positive J favours parallel spins. There are 7 couplings, out to 9.0 Å, which take in those of longer bonds. Of the couplings, 5 are too small to tell from none, and taken as none. The fit misses the energies by 3.2 meV per spin, where those energies span 28 meV per spin. The spins are U 2.0 μB, by the orders' net moments. Spin–orbit coupling is left out, and the functional describes the f moments of U badly, so what follows may be far from the truth.", "The chief couplings in meV, each with the first atom's number of such neighbours: U–U +4.23 (2 at 5.25 Å), +3.14 (4 at 5.25 Å).", "All of one atom's couplings add up to: U +21.0 meV.", "In the model this order is stable against every small turn, so no spiral, canting or other order lies lower.", "In a classical Monte Carlo (UppASD) it orders at 58 K, against 81 K in mean field. The Curie–Weiss temperature is +81 K for these classical spins.", "Magnons, by UppASD's linear spin-wave theory without anisotropy: their band is 42 meV wide, and the stiffness D of ħω = Dq² is 96 meV Å², the geometric mean of three principal values that run from 85 to 120. That is an exchange stiffness A of 0.53 pJ/m."]}, "run_times": {"this_property": ["r²SCAN+rVV10 single point, 19 runs (spin-polarised): from 3.1 min (20 atoms, 36 k-points) to 75 min (40 atoms, 16 k-points) on 16 vCPUs, summing to 7.8 h.", "UppASD, classical Heisenberg Monte Carlo temperature scan with the model's ground state and spin waves (4 spins and 12 couplings per cell, supercells of some thousands of spins): 21 s on 16 vCPUs (AMD EPYC).", "Together these used 124 vCPU-hours."]}}